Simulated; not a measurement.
{"formula": "Sr2MnN3", "space_group": "Cmce", "property": "effective masses", "method": {"name": "r²SCAN without spin–orbit coupling or phonons, as the bare bands' conductivity masses, averaged over each edge's carriers at 300 K", "program": "The DFT code and BoltzTraP2 26.3.1", "known_error": "We have no test on magnets, whose masses depend strongly on the functional."}, "notes": ["A carrier's mass is the harmonic mean over directions.", "The distance to the next band is the least at one k-point, among the states within 0.1 eV of the edge.", "The moments are held in their order, which a real crystal may have lost at 300 K. Another order, even of nearly the same energy, can halve or double a heavy mass.", "Coordinates of k are in the reciprocal axes of the conventional cell.", "The remaining notes are on the crystal's structure and ground state.", "r²SCAN can choose the wrong magnetic order, or give one to a crystal that really has none."], "caution": "Some of these results are doubtful; see the notes after them.", "values": {"electron_mass_mₑ": 1.8, "electron_masses_by_direction_mₑ": {"along b": 1.6, "along c": 1.8, "along a": 2.0}, "electron_density_of_states_mass_mₑ": 1.6, "effective_density_of_conduction_states_at_300_K_per_cm3": 5.2e+19, "conduction_bottom_at": "zone-boundary point k = (0, 1, 0)", "distance_to_the_next_conduction_band_of_its_spin_eV": 0.02, "hole_mass_mₑ": 2.0, "hole_masses_by_direction_mₑ": {"along a": 0.86, "along b": 4.2, "along c": 8.2}, "hole_density_of_states_mass_mₑ": 3.6, "effective_density_of_valence_states_at_300_K_per_cm3": 1.7e+20, "valence_top_at": "zone-boundary point k = (0, 1, 0)", "distance_to_the_next_valence_band_of_its_spin_eV": 0.0}, "structure": {"cell": {"a": 5.578, "b": 10.903, "c": 12.208}, "sites": [["Sr", "8f", 0, 0.0569, 0.1448], ["Sr", "8f", 0, 0.1402, 0.5777], ["Mn", "8f", 0, 0.2457, 0.3355], ["N", "8e", 0.25, 0.281, 0.25], ["N", "8f", 0, 0.089, 0.366], ["N", "8f", 0, 0.1606, 0.9507]], "relaxed_in": "r²SCAN", "starting_structure": "a guess, made by putting other elements into another crystal's structure, and relaxing or resizing it with learned potentials"}, "ground_state": {"method": "r²SCAN", "program": "dft", "energy_above_hull_meV_per_atom": 8, "magnetic_order": "antiferromagnetic"}, "notes_on_the_results": {"notes": ["The gap of these bands, 0.51 eV, is well under HSE06's, 1.65, but HSE06 can overstate the gaps of such compounds, so either may be the nearer.", "The real crystal may be a metal, without these band edges.", "The remaining notes are on the crystal's structure and ground state.", "The crystal's relaxation began in space group C2/c with 24 atoms in the primitive cell, and ended within 0.03 Å of the higher symmetry of space group Cmce.", "The crystal lies 8 meV per atom above another structure of this formula, one built by analogy with a form of Sr₂CrN₃, in space group P-1.", "Without a U, the gap in r²SCAN of a compound with moments on an open d shell can be several times too narrow."]}, "run_times": {"this_property": ["r²SCAN single point with band energies, 5 runs (24 atoms, 147 k-points, spin-polarised): from 43 s (bands at 40 k-points) to 2.1 min (bands at 320 k-points) on 16 vCPUs (AMD EPYC), summing to 8.2 min.", "BoltzTraP2, band interpolation and Boltzmann transport (24 atoms, 16 bands, 477 irreducible k-points): 6 s on 4 vCPUs (AMD EPYC).", "Together these used 2.2 vCPU-hours."]}}